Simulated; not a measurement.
{"series": "Solutes and the host's own atoms diffusing along the Σ3 (112)[1-10] symmetric tilt boundary of Ni (fcc)", "what_changes": "the moving element", "about": "These values are gathered from the members' own records, and the series may have further members that aren't given here. A pair of members is compared in the methods that have both. The methods disagree on it if two put it in opposite orders, each by more than any stated margin, and it's otherwise too close to tell if one is within that margin. Signs are counted likewise. A percentage is null where the mean size is within the margin. Agreement between methods doesn't show that they're right.", "quantities": [{"quantity": "activation energy in the easiest direction, in eV", "methods_and_checks": ["Each activation energy counts from the lowest state in its own cell, so a boundary that binds the mover can have a higher one than the crystal and still carry more. H, B, C, N and O were made to travel only as interstitials. This sort missed its lab check, of activation energies in metals. Differences between guests in one metal were off by 0.41 eV, or 148% of their measured size. Differences between metals' self-diffusion were off by 0.50 eV, or 54% of their measured size. Most guests' measurements are of the triple product, which includes segregation, and were compared with the route's top over the guest in the perfect crystal. The median of three of our higher-energy boundaries stood for a polycrystal. Each was taken in its easiest direction, though a real polycrystal needs the harder ones too."], "members": [{"member": "B"}, {"member": "P"}, {"member": "S"}, {"member": "Ni's own atoms"}]}, {"quantity": "segregation energy of the lowest state, in eV (negative where it's bound)", "methods_and_checks": ["Each activation energy counts from the lowest state in its own cell, so a boundary that binds the mover can have a higher one than the crystal and still carry more. H, B, C, N and O were made to travel only as interstitials. This sort missed its lab check, of activation energies in metals. Differences between guests in one metal were off by 0.41 eV, or 148% of their measured size. Differences between metals' self-diffusion were off by 0.50 eV, or 54% of their measured size. Most guests' measurements are of the triple product, which includes segregation, and were compared with the route's top over the guest in the perfect crystal. The median of three of our higher-energy boundaries stood for a polycrystal. Each was taken in its easiest direction, though a real polycrystal needs the harder ones too."], "members": [{"member": "B"}, {"member": "P"}, {"member": "S"}]}, {"quantity": "activation energy in the easiest direction less the perfect crystal's, in eV", "methods_and_checks": ["Each activation energy counts from the lowest state in its own cell, so a boundary that binds the mover can have a higher one than the crystal and still carry more. H, B, C, N and O were made to travel only as interstitials. This sort missed its lab check, of activation energies in metals. Differences between guests in one metal were off by 0.41 eV, or 148% of their measured size. Differences between metals' self-diffusion were off by 0.50 eV, or 54% of their measured size. Most guests' measurements are of the triple product, which includes segregation, and were compared with the route's top over the guest in the perfect crystal. The median of three of our higher-energy boundaries stood for a polycrystal. Each was taken in its easiest direction, though a real polycrystal needs the harder ones too."], "members": [{"member": "B"}, {"member": "P"}, {"member": "S"}, {"member": "Ni's own atoms"}]}, {"quantity": "activation energy of that mover's dilute flux in the easiest direction less the perfect crystal's, in eV (with the segregation energy counted)", "methods_and_checks": ["Each activation energy counts from the lowest state in its own cell, so a boundary that binds the mover can have a higher one than the crystal and still carry more. H, B, C, N and O were made to travel only as interstitials. This sort missed its lab check, of activation energies in metals. Differences between guests in one metal were off by 0.41 eV, or 148% of their measured size. Differences between metals' self-diffusion were off by 0.50 eV, or 54% of their measured size. Most guests' measurements are of the triple product, which includes segregation, and were compared with the route's top over the guest in the perfect crystal. The median of three of our higher-energy boundaries stood for a polycrystal. Each was taken in its easiest direction, though a real polycrystal needs the harder ones too."], "members": [{"member": "B"}, {"member": "P"}, {"member": "S"}]}]}